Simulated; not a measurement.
{"formula": "CaCu8Sb4", "space_group": "I4/m", "property": "Bader charges", "method": {"name": "r²SCAN, with Bader's analysis of the density", "program": "our DFT code", "known_error": "In our tests on over 100 crystals, our DFT code's and VASP's mean charges of an element differed by 0.01 e in the median, and by about 0.3 e at most, in perchlorates, where our DFT code's match a calculation with all the electrons."}, "notes": ["A Bader charge is not an oxidation state: in a salt it's usually smaller, and in an alloy it also counts how the atoms share the space.", "Our own script averages the atoms' charges, and gives any maximum of the density on a bond between two like atoms of a non-metal or metalloid to those atoms.", "Electrons between the atoms, as in an electride, count as an atom's unless the density has a maximum there.", "The values leave out spin–orbit coupling."], "values": {"mean_charges_e": {"Ca": 1.43, "Cu": 0.04, "Sb": -0.43}, "mean_basin_volumes_Å3": {"Ca": 15.6, "Cu": 13.4, "Sb": 27.7}}, "structure": {"cell": {"a": 10.884, "c": 3.947}, "sites": [["Ca", "2a", 0, 0, 0], ["Cu", "8h", 0.021, 0.3849, 0], ["Cu", "8h", 0.2025, 0.6811, 0], ["Sb", "8h", 0.2599, 0.4383, 0]], "relaxed_in": "r²SCAN", "starting_structure": "a guess, made by putting other elements into a known structure and scaling its cell"}, "ground_state": {"method": "r²SCAN", "program": "our DFT code", "energy_above_hull_meV_per_atom": 76, "magnetic_order": "none"}, "run_times": {"this_property": ["Our DFT code, r²SCAN single point with Bader charges (13 atoms, 375 k-points): 15 s on 16 vCPUs (Intel Xeon)."]}}